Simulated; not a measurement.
{"subject": "Segregation of In to the Σ13 (510)[001] symmetric tilt boundary of Cu (fcc)", "series": ["Guests at the Σ13 (510)[001] symmetric tilt boundary of Cu (fcc), in which the guest changes", "In at the grain boundaries of Cu (fcc), in which the boundary changes", "In at the Σ13 (510)[001] symmetric tilt boundary of fcc metals, in which the host changes"], "method": "Plane-wave PAW r²SCAN, at a cutoff of 450 eV, with no spin–orbit coupling, zero-point energy or entropy. The periodic cell has 204 sites and one guest for every 0.98 nm² of the boundary, 9.1 Å from its images. Its size is fixed, and its second boundary, whose atoms are held, is 12.1 Å away. The learned potential PET-MAD proposed forms at the boundary from 27 starts. r²SCAN relaxed 7 of those forms, mostly the likeliest to be lowest. The perfect crystal, in a cell of 108 sites, was searched likewise. The starts had the guest both on sites and in holes, and an atom that it replaces goes to the perfect crystal. A guest beside a vacancy wasn't tried, and a large one may lie lower there. Relaxations ran to 0.015 eV/Å, looser than the program's default, on 4 k-points with a Gaussian smearing of 0.25 eV. Each energy is a single point on 25 k-points, at a smearing of 0.15 eV, with a search for lower electronic states, extrapolated to no smearing. In those the program solves a few k-points and interpolates to the rest, which isn't its default, and the search's trials take a coarser mesh. The other cells' meshes are about as dense. The other methods are such single points on r²SCAN's lowest structures, scaled to their own volume of Cu: PBEsol (360 eV, lengths × 0.9964) and RPBE (360 eV, lengths × 1.0269). Neighbours are an element's atoms up to 1.25 times as far as its nearest. A segregation energy is a form's energy less that of the guest's lowest form in the perfect crystal, so a negative one means that the boundary binds it. Whether the guest would dissolve or precipitate isn't tested.", "known_errors": "In our tests on 14 cases in metals, twice the area moved the lowest segregation energy by 0.04 eV on average (6% of the mean size, and at most 0.20 eV), and the change in the work of separation by 0.05 eV on average (5% of the mean size, and at most 0.39 eV). Harder searches on other potentials found a form over 0.05 eV lower, in the bulk or at the boundary, in none of 40 random cases, and on the faces in 1 of 40.", "lab_check": "This sort missed its lab check, of segregation energies in metals. Differences between guests' enthalpies in one metal were off by 0.43 eV, or 139% of their measured size. The median of three of our higher-energy boundaries stood for a polycrystal. Ours is the lowest site's energy at 0 K, while a measurement is made hot, and averages over many sites.", "clean_boundary": {"method": "r²SCAN", "crystal": "fcc", "sigma": 13, "disorientation_deg": 22.62, "energy_J_m2": 0.942, "excess_volume_A": 0.22, "work_of_separation_J_m2": 2.78, "roomiest_hole_radius_A": 2.04, "roomiest_hole_radius_in_the_bulk_A": 1.79, "repeat_in_coincidence_cells": 1, "found_by": "A search of 1,031 trials on interatomic potentials, ranked by the learned PET-MAD, varied the grains' slide, the boundary's number of atoms and its repeat, at the crystal's composition. r²SCAN relaxed the lowest candidates, and this is the lowest of those that ended soundly, or the simplest that ties with it. Another form lies within 3% of its energy."}, "in_the_perfect_crystal": [{"form": "in place of Cu", "r²SCAN": {"site_without_the_guest": {"neighbours": "12 Cu at a mean 2.53 Å", "Voronoi_volume_A3": 11.4}, "guest_to_neighbours_A": {"Cu": [2.61, 2.62, 2.62, 2.62, 2.62, 2.62, 2.62, 2.62, 2.62, 2.62, 2.62, 2.62]}, "guest_Voronoi_volume_A3": 12.6, "largest_move_of_the_host_A": 0.09, "guest_Bader_charge_e": 0.42}}], "at_the_boundary": [{"form": "in place of Cu, on the plane (the roomiest site)", "such_places_per_nm2": 3.07, "r²SCAN": {"site_without_the_guest": {"neighbours": "14 Cu at a mean 2.79 Å", "Voronoi_volume_A3": 14.6}, "guest_to_neighbours_A": {"Cu": [2.68, 2.68, 2.72, 2.72, 2.72, 2.73, 2.9, 2.9, 2.95, 2.96, 2.96, 2.96, 3.01, 3.01]}, "guest_Voronoi_volume_A3": 15.7, "largest_move_of_the_host_A": 0.12, "guest_Bader_charge_e": 0.5, "segregation_energy_eV": -1.2}}, {"form": "in place of Cu, on the plane", "such_places_per_nm2": 3.07, "r²SCAN": {"site_without_the_guest": {"neighbours": "12 Cu at a mean 2.61 Å", "Voronoi_volume_A3": 12.6}, "guest_to_neighbours_A": {"Cu": [2.67, 2.68, 2.68, 2.68, 2.73, 2.73, 2.74, 2.74, 2.74, 2.74, 2.88, 2.89, 3.31]}, "guest_Voronoi_volume_A3": 14.6, "largest_move_of_the_host_A": 0.31, "guest_Bader_charge_e": 0.4, "segregation_energy_eV": -0.8}}, {"form": "on a site of Cu, whose atom it has pushed into a hole, on the plane", "such_places_per_nm2": 3.07, "r²SCAN": {"site_without_the_guest": {"neighbours": "14 Cu at a mean 2.79 Å", "Voronoi_volume_A3": 14.6}, "guest_off_that_site_A": 0.42, "guest_to_neighbours_A": {"Cu": [2.43, 2.55, 2.55, 2.71, 2.71, 2.93, 2.93, 2.94, 2.95, 3.03]}, "guest_Voronoi_volume_A3": 15.1, "largest_move_of_the_host_but_for_the_pushed_atom_A": 0.28, "guest_Bader_charge_e": 0.49, "segregation_energy_eV": -0.56}}, {"form": "in place of Cu, 2.2 Å from the plane", "such_places_per_nm2": 6.14, "r²SCAN": {"site_without_the_guest": {"neighbours": "12 Cu at a mean 2.59 Å", "Voronoi_volume_A3": 12.0}, "guest_to_neighbours_A": {"Cu": [2.47, 2.54, 2.54, 2.62, 2.68, 2.68, 2.68, 2.77, 2.77, 2.85, 3.0, 3.01]}, "guest_Voronoi_volume_A3": 14.0, "largest_move_of_the_host_A": 0.28, "guest_Bader_charge_e": 0.39, "segregation_energy_eV": -0.38}}, {"form": "in place of Cu, 1.9 Å from the plane", "such_places_per_nm2": 6.14, "r²SCAN": {"site_without_the_guest": {"neighbours": "12 Cu at a mean 2.57 Å", "Voronoi_volume_A3": 11.9}, "guest_to_neighbours_A": {"Cu": [2.53, 2.53, 2.58, 2.66, 2.66, 2.66, 2.67, 2.67, 2.8, 2.8, 2.88, 2.9]}, "guest_Voronoi_volume_A3": 13.7, "largest_move_of_the_host_A": 0.34, "guest_Bader_charge_e": 0.39, "segregation_energy_eV": -0.36}}, {"form": "in place of Cu, 1.2 Å from the plane", "such_places_per_nm2": 6.14, "r²SCAN": {"site_without_the_guest": {"neighbours": "10 Cu at a mean 2.48 Å", "Voronoi_volume_A3": 11.9}, "guest_to_neighbours_A": {"Cu": [2.43, 2.47, 2.59, 2.59, 2.6, 2.74, 2.75, 2.79, 2.79, 2.79]}, "guest_Voronoi_volume_A3": 14.5, "largest_move_of_the_host_A": 0.43, "guest_Bader_charge_e": 0.4, "segregation_energy_eV": -0.36}}, {"form": "in place of Cu, on the plane (the tightest site)", "such_places_per_nm2": 3.07, "r²SCAN": {"site_without_the_guest": {"neighbours": "10 Cu at a mean 2.41 Å", "Voronoi_volume_A3": 10.6}, "guest_to_neighbours_A": {"Cu": [2.5, 2.5, 2.5, 2.5, 2.51, 2.52, 2.54, 2.54, 2.63, 2.63]}, "guest_Voronoi_volume_A3": 12.4, "largest_move_of_the_host_A": 0.19, "guest_Bader_charge_e": 0.37, "segregation_energy_eV": 0.5}}], "lowest_form": {"segregation_energy_eV": {"r²SCAN": -1.2, "PBEsol": -1.22, "RPBE": -1.02}, "agreement": "The methods agree on the sign. In r²SCAN, PBEsol and RPBE the boundary binds the guest. They span 0.20 eV, or 16% of the largest."}, "cohesion": {"method": "The cell is parted at the weakest cut that was found for the clean boundary (others may be as weak) by 13 Å of vacuum, with a dipole correction, and relaxed. The change in the work of separation is the guest's energy on the faces less that in its lowest form at the boundary (Rice and Wang's measure), so a positive one strengthens it and a negative one embrittles it. This is ideal brittle parting, with no plasticity, and it matters only as far as the guest gathers there. r²SCAN relaxed 3 of the potential's forms on the faces.", "lab_check": "This sort passed its lab check, of the sign of a guest's effect on cohesion in metals. Most of those measurements are loose, and the size of the change is unchecked.", "with_the_guest_in_its_lowest_form_on_or_just_under_either_face": {"form": "in place of Cu, 0.4 Å beyond the outermost plane of a face", "r²SCAN": {"site_without_the_guest": {"neighbours": "6 Cu at a mean 2.46 Å"}, "guest_off_that_site_A": 0.44, "guest_to_neighbours_A": {"Cu": [2.69, 2.69, 2.71, 2.71, 2.71, 2.82]}, "largest_move_of_the_host_A": 0.08, "guest_Bader_charge_e": 0.31, "change_in_work_function_eV": -0.03, "segregation_energy_eV": -1.33}, "change_in_work_of_separation_eV_per_guest": {"r²SCAN": -0.14, "PBEsol": -0.1, "RPBE": -0.08}, "at_this_coverage": {"r²SCAN": {"J_m2": -0.02, "percent_of_the_clean_work": -0.8}}, "agreement": "The methods agree on the sign. In r²SCAN, PBEsol and RPBE it lowers the work of separation of the boundary. They span 0.06 eV, or 43% of the largest."}, "with_the_guest_left_where_that_cut_finds_it": {"form": "in place of Cu, 0.4 Å beneath the outermost plane of a face, though open to the vacuum", "r²SCAN": {"site_without_the_guest": {"neighbours": "8 Cu at a mean 2.50 Å"}, "guest_off_that_site_A": 0.54, "guest_to_neighbours_A": {"Cu": [2.65, 2.65, 2.65, 2.65, 2.87, 2.87, 2.87, 2.88]}, "largest_move_of_the_host_A": 0.1, "guest_Bader_charge_e": 0.34, "change_in_work_function_eV": -0.03, "segregation_energy_eV": -1.24}, "change_in_work_of_separation_eV_per_guest": {"r²SCAN": -0.04, "PBEsol": -0.01, "RPBE": 0.01}, "at_this_coverage": {"r²SCAN": {"J_m2": -0.01, "percent_of_the_clean_work": -0.2}}, "agreement": "In r²SCAN, PBEsol and RPBE the value is within 0.05 eV of zero."}}, "structure": {"about": "The lowest form at the boundary, relaxed in r²SCAN, in Å, from the guest outwards. The boundary is normal to z.", "cell": [[10.727, 0.0, 0.0], [0.0, 9.116, 0.0], [0.0, 0.0, 24.288]], "atoms": "In 0.00 0.00 0.00; Cu 1.86 -1.93 0.00; Cu -1.86 -1.93 0.00; Cu 1.86 1.59 -1.18; Cu -1.87 1.59 -1.18; Cu -1.87 1.59 1.18; Cu 1.87 1.59 1.18; Cu 0.00 -2.15 -1.94; Cu 0.00 -2.15 1.94; Cu 1.81 -0.53 -2.27; Cu -1.82 -0.53 -2.27; Cu -1.82 -0.53 2.27; Cu 1.82 -0.53 2.27; Cu 0.00 1.21 2.75; Cu 0.00 1.22 -2.75; Cu 3.61 -0.03 -0.03; Cu -3.61 -0.02 -0.01; Cu 0.00 -3.69 0.00; Cu 0.00 3.37 -1.51; Cu 0.00 3.36 1.52; Cu -1.80 3.69 0.00; Cu 1.80 3.69 0.01; Cu -0.01 -0.83 -4.12; Cu 0.00 -0.84 4.12; Cu 3.59 -2.14 -1.92; Cu 3.59 -2.14 1.92; Cu -3.59 -2.14 1.92; Cu -3.59 -2.14 -1.92; Cu 1.80 -3.86 -1.78; Cu 1.80 -3.86 1.79; Cu -1.80 -3.86 -1.78; Cu -1.80 -3.86 1.79; Cu 3.60 1.21 -2.78; Cu -3.60 1.21 -2.78; Cu -3.60 1.20 2.79; Cu 3.60 1.21 2.79; Cu 1.79 3.07 -3.17; Cu -1.79 3.07 -3.17; Cu -1.79 3.07 3.17; Cu 1.79 3.07 3.17; Cu 1.78 0.90 -4.46; Cu 1.79 0.90 4.46; Cu -1.79 0.90 -4.46; Cu -1.79 0.90 4.46; Cu 1.79 -2.51 -3.82; Cu 1.79 -2.51 3.82; Cu -1.79 -2.51 -3.82; Cu -1.79 -2.51 3.82; Cu 3.59 3.37 -1.53; Cu -3.59 3.37 -1.53; Cu -3.59 3.37 1.54; Cu 3.59 3.37 1.55; Cu 3.60 -3.70 0.00; Cu -3.61 -3.70 0.00; Cu 0.00 -4.25 -3.50; Cu 0.00 -4.25 3.50; Cu 3.58 -0.84 -4.13; Cu 3.58 -0.84 4.13; Cu -3.59 -0.84 -4.13; Cu -3.58 -0.84 4.13; Cu -0.01 2.69 -4.84; Cu 0.00 2.69 4.84; Cu -5.36 -1.87 0.00; Cu 5.36 1.56 1.16; Cu -5.36 1.56 -1.16; Cu 5.36 -0.54 -2.25; Cu 5.36 -0.53 2.25; Cu -0.01 0.59 -6.23; Cu -0.01 0.59 6.23; Cu -0.01 -2.88 -5.60; Cu 1.78 -1.14 -5.93; Cu -0.01 -2.88 5.60; Cu -1.79 -1.14 -5.93; Cu 1.78 -1.14 5.93; Cu -1.79 -1.14 5.93; Cu 5.36 3.66 0.01; Cu 3.57 -4.24 -3.51; Cu 3.58 -4.24 3.51; Cu -3.58 -4.24 -3.51; Cu -3.58 -4.24 3.51; Cu 3.57 2.69 -4.85; Cu 3.57 2.69 4.85; Cu -3.58 2.69 -4.85; Cu -3.58 2.69 4.85; Cu 5.36 -3.86 -1.79; Cu 5.36 -3.86 1.79; Cu 5.36 3.06 -3.18; Cu 5.36 3.06 3.19; Cu 5.36 0.89 -4.48; Cu 5.36 -2.52 -3.82; Cu 5.36 -2.51 3.83; Cu 5.36 0.89 4.49; Cu 1.78 4.48 -5.23; Cu -1.79 4.48 -5.23; Cu 1.78 4.48 5.23; Cu -1.79 4.48 5.23; Cu 1.78 2.32 -6.56; Cu 1.78 2.32 6.56; Cu -1.79 2.32 -6.56; Cu -1.79 2.32 6.56; Cu 3.57 0.58 -6.23; Cu 3.57 0.58 6.24; Cu -3.58 0.58 -6.23; Cu -3.58 0.58 6.24; Cu 3.57 -2.88 -5.60; Cu 3.57 -2.88 5.61; Cu -3.58 -2.88 -5.61; Cu -3.58 -2.88 5.61; Cu -0.01 -1.45 -7.70; Cu -0.01 -1.45 7.70; Cu -0.01 4.08 -6.94; Cu -0.01 4.08 6.94; Cu 5.36 -1.15 -5.94; Cu 5.36 -1.15 5.94; Cu 1.78 -3.25 -7.32; Cu -1.79 -3.24 -7.32; Cu 1.78 -3.25 7.33; Cu -1.79 -3.25 7.33; Cu 1.78 0.28 -8.04; Cu 1.78 0.28 8.04; Cu -1.80 0.28 -8.04; Cu -1.79 0.28 8.04; Cu -0.01 1.95 -8.34; Cu -0.01 1.95 8.34; Cu 3.57 -1.45 -7.70; Cu 3.57 -1.45 7.71; Cu -3.58 -1.45 -7.70; Cu -3.58 -1.45 7.71; Cu 5.36 4.48 -5.23; Cu 5.36 4.48 5.24; Cu 5.36 2.32 -6.57; Cu 5.36 2.33 6.57; Cu 3.57 4.08 -6.94; Cu 3.57 4.08 6.95; Cu -3.58 4.08 -6.94; Cu -3.58 4.08 6.95; Cu 3.56 1.95 -8.34; Cu 3.56 1.95 8.34; Cu -3.58 1.95 -8.34; Cu -3.58 1.95 8.34; Cu 1.78 3.68 -8.66; Cu 1.78 3.68 8.66; Cu -1.80 3.68 -8.66; Cu -1.80 3.68 8.66; Cu 5.35 -3.25 -7.33; Cu 5.35 -3.25 7.33; Cu 5.35 0.28 -8.04; Cu 5.35 0.28 8.04; Cu -0.01 -3.62 -8.99; Cu -0.01 -3.62 9.00; Cu 1.78 -1.75 -9.40; Cu 1.78 -1.75 9.40; Cu -1.80 -1.75 -9.40; Cu -1.80 -1.75 9.40; Cu -0.01 -0.02 -9.90; Cu -0.01 -0.02 9.91; Cu 3.56 -3.62 -8.99; Cu 3.56 -3.62 9.00; Cu -3.59 -3.62 -8.99; Cu -3.59 -3.62 9.00; Cu 1.78 1.56 -10.24; Cu 1.78 1.56 10.24; Cu -1.80 1.56 -10.24; Cu -1.80 1.56 10.24; Cu 3.56 -0.02 -9.90; Cu 3.56 -0.02 9.91; Cu -3.59 -0.02 -9.90; Cu -3.59 -0.02 9.91; Cu 5.35 3.68 -8.66; Cu 5.35 3.68 8.66; Cu -0.01 3.29 -10.37; Cu -0.01 3.29 10.38; Cu 5.35 -1.75 -9.40; Cu 5.35 -1.75 9.40; Cu -0.01 -2.11 -10.99; Cu -0.01 -2.11 10.99; Cu 3.56 3.29 -10.37; Cu 3.56 3.29 10.38; Cu -3.59 3.29 -10.37; Cu -3.59 3.29 10.38; Cu 1.78 -3.92 -10.63; Cu 1.78 -3.92 10.63; Cu -1.80 -3.92 -10.63; Cu -1.80 -3.92 10.63; Cu 5.35 1.56 -10.24; Cu 5.35 1.56 10.24; Cu 3.56 -2.11 -10.99; Cu 3.56 -2.11 10.99; Cu -3.59 -2.11 -10.99; Cu -3.59 -2.11 10.99; Cu -0.01 1.30 -12.14; Cu 1.78 -0.54 -12.14; Cu -1.80 -0.54 -12.14; Cu 5.35 -3.92 -10.63; Cu 5.35 -3.92 10.63; Cu 1.78 3.13 -12.14; Cu -1.80 3.13 -12.14; Cu 3.56 1.30 -12.14; Cu -3.59 1.30 -12.14; Cu -0.01 -4.23 -12.14; Cu 5.35 -0.54 -12.14; Cu 3.56 -4.23 -12.14; Cu -3.59 -4.23 -12.14; Cu 5.35 3.13 -12.14"}, "run_times": ["relaxations with the learned potential PET-MAD, which propose the guest's sites, 3 runs (108 to 204 atoms): 175 to 460 s each on 16 vCPUs (AMD EPYC).", "r²SCAN relaxation, 4 runs (108 to 109 atoms): 95 to 339 s each on 8 vCPUs (AMD EPYC, Intel Xeon).", "r²SCAN single point, with a search for lower electronic states, in the DFT code, 2 runs (108 atoms): 354 to 466 s each on 16 vCPUs (AMD EPYC).", "PBEsol stresses of the perfect crystal, for its lattice, in the DFT code (1 atoms): 4 s on 16 vCPUs (AMD EPYC).", "PBEsol single point, with a search for lower electronic states, in the DFT code, 2 runs (108 atoms): 319 to 676 s each on 8 vCPUs (AMD EPYC, Intel Xeon).", "RPBE stresses of the perfect crystal, for its lattice, in the DFT code (1 atoms): 5 s on 16 vCPUs (AMD EPYC).", "RPBE single point, with a search for lower electronic states, in the DFT code, 2 runs (108 atoms): 466 to 721 s each on 8 vCPUs (AMD EPYC, Intel Xeon).", "r²SCAN relaxation, 9 runs (204 to 205 atoms): 152 to 1,400 s each on 16 vCPUs (AMD EPYC, Intel Xeon).", "r²SCAN relaxation, 5 runs (204 to 205 atoms): 11 to 19 s each on one H100.", "r²SCAN single point, with a search for lower electronic states, in the DFT code, 2 runs (204 atoms): 47 to 78 s each on one H200.", "r²SCAN single point, with a search for lower electronic states, in the DFT code, 10 runs (204 to 205 atoms): 51 to 82 s each on one H100.", "PBEsol single point, with a search for lower electronic states, in the DFT code, 3 runs (204 atoms): 37 to 39 s each on one H100.", "PBEsol single point, with a search for lower electronic states, in the DFT code (204 atoms): 1,333 s on 16 vCPUs (Intel Xeon).", "RPBE single point, with a search for lower electronic states, in the DFT code, 3 runs (204 atoms): 38 to 52 s each on one H100.", "RPBE single point, with a search for lower electronic states, in the DFT code (204 atoms): 913 s on 16 vCPUs (AMD EPYC).", "PBEsol single point, with a search for lower electronic states, in the DFT code (204 atoms): 42 s on one H200.", "RPBE single point, with a search for lower electronic states, in the DFT code (204 atoms): 38 s on one H200."]}